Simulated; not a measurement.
{"reaction": "BBr3 + SiH2I2 → BBr2I + SiH2BrI", "what": "Exchange of ligands in the gas: Br on B changes places with I on the Si of SiH2I2.", "about": "One reaction of two uncharged molecules in the gas. The first is a precursor for atomic layer or chemical vapour deposition, a fragment of one or the product of its earlier exchanges, and the other a co-reactant, etchant, by-product or radical that it may meet. Such reactions run where doses overlap, and are only analogues of those on a surface. The reaction was listed by rule, so the same pair may react faster in another way, and its molecules may never have been made. Each is taken as a monomer, though some, such as BH3 and many of Al's, dimerise. Formulas show which atoms are joined, and no multiple bonds.", "method": {"program": "PySCF 2.15.1, in Gaussian basis sets with density fitting. Elements beyond Kr have scalar-relativistic core potentials, and lighter ones no relativity.", "search": "The learned potential OrbMol-v2 searched each molecule's shapes, conformers and spins. It sought the path from random guesses with the bonds half made, and by drawing the free molecules together, and followed each saddle down on both sides. Isomers of one complex are taken to interconvert freely.", "structures": "The lowest few forms of each molecule and the lowest path's saddles were relaxed in ωB97X-D3(BJ), in def2-TZVP with def2-SVP on C and H. So were that path's intermediates, and the reactants' complex and the deepest one where the potential binds them by over 34 kJ/mol, in one whole spin. That functional also gave the harmonic vibrations (by finite differences), the dipoles, the Mayer bond orders and the Hirshfeld charges, whose free atoms are spherical, spin-restricted Hartree–Fock ones.", "energies": "Single points on those structures in def2-TZVPD, with no counterpoise correction. ωB97M-V is the main method, and each molecule has the spin that is lowest in it. Open shells are unrestricted, and so is a singlet saddle, pair's complex or molecule with a partly filled d shell, where ωB97X-D3(BJ) finds that lower. Those states were tested for stability only in that functional, from which the others start. The d⁰ molecules of Cr, Ru and Os were tested too, unless a doubt says otherwise, but are taken as open shells only where all four functionals prefer that by 8 kJ/mol or more, since exact exchange favours it. Other singlet molecules are restricted and untested. r²SCAN has no exact exchange, and usually puts barriers too low. Spin–orbit coupling is left out, but for the levels of free O, OH and halogen atoms, which are from separate first-order PBE0 runs in our DFT code.", "CCSD(T)": "On restricted Hartree–Fock orbitals with a frozen core, in def2-TZVPP, plus MP2's change on going to def2-QZVPP. It isn't extrapolated to a complete basis. Transition metals' outer s and p shells, and the d shells of Ga to Br and In to I, are correlated in these valence bases with no counterpoise correction, which overbinds their saddles and complexes (by up to 26 kJ/mol, or 39%, in a few tests in MP2).", "thermal_terms": "Ideal gases at 1 bar, of rigid rotors with unscaled harmonic vibrations, each in one conformer. The entropy of modes under about 100 cm⁻¹ is damped by Grimme's formula. All the methods share these terms.", "rates": "Transition-state theory from the free reactants over each saddle, with Eckart's tunnelling. That is in series with their meeting, as hard spheres 5 Å across, and with the products' parting, by detailed balance with such a meeting (or for a single product, with its falling apart at kT/h). They're forward rates, in the limit of high pressure, with any complex in a steady state. An error of 10 kJ/mol changes one eightfold at 300 °C. The shared entropies' error can be tenfold too, and isn't in the spread."}, "known_errors": ["Against measurements on small molecules, ωB97M-V missed three of our five marks. Its reaction enthalpies are off by 7 kJ/mol on average (8%) in 27 cases with no transition metal, which passed, and by 20 (24%) in 14 with one, which missed. Its 16 rates of abstraction are off threefold on average, which passed. Its 12 other rates are off twentyfold, and their changes between like cases by 106%, which missed. The worst are its only two of transition metals: Ti(NMe2)4 with NH3 is ten million times too slow, for no known reason, and Fe(CO)4 with H2, which changes spin, 20,000 times too fast. Its 20 activation energies are off by 7 kJ/mol (42%), which missed. In that order CCSD(T), which lacks that Ti case, is off by 6%, 16%, elevenfold, eightfold and 21%. Four more cases have no calculated rate. Nearly all the rates are of silanes and germanes, and none is of Mo, W, Ru, Rh or Ir, nor of an exchange between centres, a silylation, an addition to an oxo or a transfer of O.", "In 47 random cases with a rate, most of them small, a separate search from other random starts gave one over ten times higher in 1 (2%), by 300,000 times, and over ten times lower in 2.", "DFT refines only the potential's lowest saddle for a stage, unless that fails. "], "molecules": {"BBr3": {"spin": "singlet", "reacting_bonds": ["B–Br 1.89 Å, order 1.38"], "charges_e": ["B +0.09"], "dipole_D": 0.0, "symmetry_number": 6}, "SiH2I2": {"spin": "singlet", "reacting_bonds": ["Si–I 2.41 Å, order 1.18"], "charges_e": ["Si +0.24"], "dipole_D": 0.84, "symmetry_number": 2}, "BBr2I": {"spin": "singlet", "reacting_bonds": ["B–I 2.10 Å, order 1.35"], "charges_e": ["B +0.06"], "dipole_D": 0.14, "symmetry_number": 2}, "SiH2BrI": {"spin": "singlet", "reacting_bonds": ["Si–Br 2.20 Å, order 1.17"], "charges_e": ["Si +0.27"], "dipole_D": 1.02, "symmetry_number": 1}}, "reaction_enthalpy_at_298_K_kJ_mol": {"ωB97M-V": 6.2, "PW6B95-D3(BJ)": 6.2, "PBE0-D3(BJ)": 7.1, "r²SCAN-D4": 6.1, "CCSD(T)": 4.4, "range": "2.7 kJ/mol, of values near zero", "signs": "agree"}, "of_which_zero_point_kJ_mol": 0.0, "reaction_entropy_at_298_K_J_mol_K": 15.6, "ωB97M-V_reaction_free_energy_at_1_bar_kJ_mol": {"100 °C": 0.4, "200 °C": -1.2, "300 °C": -2.7, "400 °C": -4.3}, "paths": [{"whole_spin": "singlet", "tries": 192, "path": "The lowest found. A lower one may exist.", "stages": [{"saddle_between": "the reactants' complex and the products' complex, by descents in DFT", "imaginary_mode_cm-1": "104i", "enthalpy_over_the_free_reactants_at_298_K_kJ_mol": {"ωB97M-V": 111.3, "PW6B95-D3(BJ)": 101.3, "PBE0-D3(BJ)": 94.6, "r²SCAN-D4": 109.0, "CCSD(T)": 107.0, "range": "16.7 kJ/mol, 16% of their mean size", "signs": "agree"}, "of_which_zero_point_kJ_mol": 1.7, "entropy_at_298_K_J_mol_K": -177.2, "parting": ["B–Br 2.11 Å, order 0.83", "Si–I 2.74 Å, order 0.64"], "forming": ["B–I 2.25 Å, order 0.93", "Si–Br 2.47 Å, order 0.71"], "charge_on_the_first_reactants_atoms_e": -0.14, "structure_Å": "Br 0.00 0.00 0.00; B 1.92 -0.25 -0.06; Br 2.57 -1.82 -1.01; Br 2.85 1.46 -0.87; I 2.89 -0.08 1.97; Si 4.82 1.30 0.59; H 5.30 2.45 -0.19; H 5.41 0.04 0.11; I 5.74 2.00 2.75"}]}], "rates": {"°C": [100, 200, 300, 400], "log10_rate_constant_cm3_per_molecule_and_s": {"ωB97M-V": [-31.3, -27.9, -25.7, -24.1], "PW6B95-D3(BJ)": [-29.9, -26.8, -24.8, -23.3], "PBE0-D3(BJ)": [-29.0, -26.1, -24.2, -22.8], "r²SCAN-D4": [-31.0, -27.7, -25.5, -23.9], "CCSD(T)": [-30.7, -27.5, -25.3, -23.8], "range": [2.3, 1.8, 1.5, 1.3]}, "ωB97M-V_log10_chance_per_collision": [-21.6, -18.3, -16.1, -14.5], "ωB97M-V_limited_at_300_°C_by": "a saddle", "ωB97M-V_tunnelling_factor_at_the_highest_saddle": [1.0, 1.0, 1.0, 1.0]}, "run_times": ["search over shapes, conformers and spins, with the learned potential OrbMol-v2, 4 runs (4 to 5 atoms): 13 to 15 s each on 4 vCPUs (AMD EPYC).", "ωB97X-D3(BJ) relaxations and vibrations, and single points in four functionals, in PySCF, 2 runs (4 atoms): 128 to 130 s each on 8 vCPUs (AMD EPYC).", "ωB97X-D3(BJ) relaxations and vibrations, and single points in four functionals, in PySCF, 2 runs (5 atoms): 118 to 175 s each on 4 vCPUs (AMD EPYC).", "search for a reaction's path, with the learned potential OrbMol-v2, 2 runs (9 atoms): 174 to 254 s each on 16 vCPUs (AMD EPYC).", "ωB97X-D3(BJ) saddle search and vibrations, and single points in four functionals, in PySCF (9 atoms): 2,225 s on 16 vCPUs (AMD EPYC).", "CCSD(T) in a triple-zeta basis, and MP2 in that and a quadruple-zeta one, in PySCF (9 atoms): 2,847 s on 32 vCPUs (Intel Xeon).", "CCSD(T) in a triple-zeta basis, and MP2 in that and a quadruple-zeta one, in PySCF, 4 runs (4 to 5 atoms): 105 to 230 s each on 8 vCPUs (AMD EPYC)."]}